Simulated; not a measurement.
{"series": "Thermal ALD from Ir(cod)Cp and H2", "what_changes": "the film or its face", "about": "These values are gathered from the members' own records, and the series may have further members that aren't given here. A pair of members is compared in the methods that have both. The methods disagree on it if two put it in opposite orders, each by more than any stated margin, and it's otherwise too close to tell if one is within that margin. Signs are counted likewise. A percentage is null where the mean size is within the margin. Agreement between methods doesn't show that they're right.", "quantities": [{"quantity": "the lowest temperature at which the film grows, limited or not, in K", "methods_and_checks": ["Our own mean-field simulations of thermal ALD on one face of the film, every 25 °C from 50 to 650 °C, with rate constants from plane-wave DFT: rev-vdW-DF2's structures and vibrations, and each functional's single points. Doses are 10 Pa of the precursor for 2 s and 100 Pa of each co-reactant for 10 s. optB88-vdW is close kin to rev-vdW-DF2, and RPBE has no dispersion, which can give a molecule a false barrier to landing. The model has only the film's own surface and buries free carbon only where a quantity says so, so it can miss the decomposition that ends a real window. It assumes that by-products never return, so that an uphill cycle can run, that a dose of Si or B limits itself, and that just one layer of a compound film can react in a cycle, and mixes freely. It also assumes that H and a co-reactant's own species don't crowd the precursor's, though in DFT's layers they do. Many windows rest on that, so a note gives rev-vdW-DF2's value with shared crowding where it differs. Each cycle has its own list of steps, whose choice can change a carbon-bearing precursor's growth hundreds of times, and decide whether there is any. A full layer can jam, since a step's products need their whole size in it, which can give a false lack of growth. Growth can be very sensitive to those sizes: making one residue 7% smaller cut one cycle's a hundredfold, and giving fragments that differ only in H their own sizes, in place of one, moved some onsets by over 200 K, in several functionals alike. Growth counts as the film's where it's near its composition, the precursor doesn't go on depositing with its residues, and no one foreign solid stays favoured, with over one atom a nm² of its foreign elements on the face, through all the doses (in unlimited growth, the precursor's) of the last cycle, or of most of the last ones where they swing. One usually is after some dose, so a real film may be impure. Growth doesn't count as self-limited where a longer dose of the precursor, or of a co-reactant with Al or Zn, was found to raise the deposit steeply, to several layers. All four functionals put every checked deposition from a halide, a carbonyl or RuO4 too far uphill, by about half of its enthalpy's mean size, so a lack of growth, or etching, may be false even where they agree. This model missed our pass mark against published processes (70% of each outcome right, and temperatures within 50 K, better than guessing their median and 75% in order). So did an earlier version, whose cases guided its changes. It ran at its own doses, on flat faces, and is fitted to no case, but wasn't built blind to any. Growth counted, self-limited or not, at any temperature that the paper tried, unless one foreign solid stayed favoured. The figures are rev-vdW-DF2's. Its new cases are too few for a pass. Of 6 processes that grew the metal, it grew it in 3, but all of those are just old cases with one more dose. In 6 that grew an oxide or a nitride, it grew no metal, but nothing else either. For 7 precursors, its temperatures of decomposition were a mean 219 K from the published ones (42% of the absolute temperature; +162 K with its sign), or 120 K (23%; +40 K) if their carbon can become graphite, against 85 K for guessing their median. Many of the published ones are only upper bounds, and one is disputed. On the old cases, which are no test of the changes, it grew the metal in 19 of the 24 that did (RPBE in 4, and rev-vdW-DF2 in 2 if every adsorbate crowds every other), and wrongly in 3 of the 11 that didn't. It was off by 78 K (16%; +58 K) in 18 lowest reported temperatures of growth, against 47 K for guessing, and by 267 K (50%; +255 K) in 8 of decomposition, or 126 K (24%; +37 K) with graphite, against 86 K. Temperatures outside 50 to 650 °C count as those ends, and without graphite 9 of the 15 precursors didn't decompose below 650 °C. Most of the processes that grew the metal burn the ligands of Ru, Rh or Ir, and none confirms the model's growth from a chloride, or of a silicide or an aluminide. The model also missed our pass mark on published processes for Co, Cu, Ni, Pt, W and four nitrides, with no silicide or aluminide among them. They were listed beforehand, but the model was then changed after runs on closely related cycles, and a few weren't calculated. In rev-vdW-DF2 it grew the metal in 13 of 15 that did (7 if every adsorbate crowds every other, and 4 in RPBE), though two of those were only a Cu precursor's own decomposition. The count stayed at 13 until more of nitrogen's steps were added, which made it 14, but that came after these results had been seen, so the gain is no test. It grew the metal in just 2 of 12 more that had been set aside as poorer tests. It grew a conducting nitride in 2 of 10 that did, and only from 450 °C. Of 28 that gave an oxide, another nitride or nothing, it wrongly grew the conductor in 11 (4 with that crowding), and nothing in 14. With O₂ or O₃ as the only co-reactant, all 12 processes of Co, Cu, Ni and W really gave oxides, but it gave the metal in 7. It was off by a mean 122 K (23% of the absolute temperature; +89 K with its sign) in 11 lowest reported temperatures of growth, most of all on the nitrides, against 79 K for guessing their median. In 11 temperatures of decomposition, many only bounds and none on Cu or Ni, it was off by 264 K (51%; +264 K), or 135 K (26%; +84 K) with graphite, against 66 K. Those figures count as 650 °C the 2 that didn't grow below that, and the 7 that didn't decompose (1 with graphite)."], "members": [{"member": "Ir(100)", "note": "None up to 923 K in RPBE. With shared crowding, 648 K. At 350 °C rev-vdW-DF2 favours solid C after Ir(cod)Cp, by 1.03 eV an atom. The model keeps such atoms on top, for another dose to remove, so a real film may be less pure, or that solid. The precursor's carbon has no sink in the model's main runs, so any that stays shuts the face, and limits the growth by assumption. A lack of deposition by the precursor alone, or a window's upper end, is therefore no sign that it's stable. In the other limit, if its carbon can also become graphite with no barrier, which may be too easy, the precursor alone first goes on depositing at 300 °C in rev-vdW-DF2. Only bare C atoms and chains become graphite, so any other fragments can jam the face, and delay that by over 100 K.", "rev-vdW-DF2": 573.0, "r²SCAN+rVV10": 548.0, "optB88-vdW": 548.0}, {"member": "Ir(111)", "note": "None up to 923 K in rev-vdW-DF2 and RPBE. The cycles already deposit from 623 K in rev-vdW-DF2 (solid C) and 573 K in optB88-vdW (solid C), and only the favouring of that solid keeps this from counting. How much of it would form wasn't calculated. The precursor's carbon has no sink in the model's main runs, so any that stays shuts the face, and limits the growth by assumption. A lack of deposition by the precursor alone, or a window's upper end, is therefore no sign that it's stable. In the other limit, if its carbon can also become graphite with no barrier, which may be too easy, the precursor alone first goes on depositing at 450 °C in rev-vdW-DF2. Only bare C atoms and chains become graphite, so any other fragments can jam the face, and delay that by over 100 K.", "r²SCAN+rVV10": 598.0, "optB88-vdW": 923.0}, {"member": "Ir(211)", "note": "With shared crowding, 823 K. The cycles already deposit from 548 K in r²SCAN+rVV10 (solid C) and 673 K in optB88-vdW (solid C), and only the favouring of that solid keeps this from counting. How much of it would form wasn't calculated. At 350 °C rev-vdW-DF2 favours solid C after Ir(cod)Cp, by 1.31 eV an atom. The model keeps such atoms on top, for another dose to remove, so a real film may be less pure, or that solid. In the model all sites are alike, and each fragment and top has the best place that was found, so on this face every site can act as the step's edge, and the terraces have no paths of their own. As the precursor lands, a ligand already lets go of much of its hold on the metal, so its binding includes that, and its first barriers aren't those of the whole molecule. Whether a search finds such a form is partly chance, and can make similar precursors' binding differ by over 2 eV. The precursor's carbon has no sink in the model's main runs, so any that stays shuts the face, and limits the growth by assumption. A lack of deposition by the precursor alone, or a window's upper end, is therefore no sign that it's stable. In the other limit, if its carbon can also become graphite with no barrier, which may be too easy, the precursor alone first goes on depositing at 400 °C in rev-vdW-DF2. Only bare C atoms and chains become graphite, so any other fragments can jam the face, and delay that by over 100 K. At 300 to 325 °C in rev-vdW-DF2; 275 and 350 °C in r²SCAN+rVV10; 375 to 400 °C in optB88-vdW; 225 °C in RPBE the cycles don't settle, but swing, and their mean is given. Such swings need the model's uniform layer, and may not be real.", "rev-vdW-DF2": 573.0, "r²SCAN+rVV10": 623.0, "optB88-vdW": 748.0, "RPBE": 523.0}], "agreement": {"margin": 25.0, "all methods but RPBE": {"on_each_member's_sign": {"agree": 3, "disagree": 0}, "on_each_pair's_order": {"agree": 1, "disagree": 0, "too_close_to_tell": 2}}, "all methods": {"on_each_member's_sign": {"agree": 3, "disagree": 0}, "on_each_pair's_order": {"agree": 1, "disagree": 0, "too_close_to_tell": 2}}, "optB88-vdW against r²SCAN+rVV10": {"on_each_member's_sign": {"agree": 3, "disagree": 0}, "on_each_pair's_order": {"agree": 2, "disagree": 0, "too_close_to_tell": 1}, "mean_difference": 150.0, "mean_absolute_difference_as_percent_of_the_mean_size": 25.4, "mean_absolute_difference_in_changes_between_members_as_percent_of_their_mean_size": 433.3}, "rev-vdW-DF2 against r²SCAN+rVV10": {"on_each_member's_sign": {"agree": 2, "disagree": 0}, "on_each_pair's_order": {"agree": 0, "disagree": 0, "too_close_to_tell": 1}, "mean_difference": -12.5, "mean_absolute_difference_as_percent_of_the_mean_size": 6.4, "mean_absolute_difference_in_changes_between_members_as_percent_of_their_mean_size": 100.0}}}, {"quantity": "the lowest temperature at which one dose of the precursor by itself leaves a C atom a nm² in broken ligands, in K", "methods_and_checks": ["Our own mean-field simulations of thermal ALD on one face of the film, every 25 °C from 50 to 650 °C, with rate constants from plane-wave DFT: rev-vdW-DF2's structures and vibrations, and each functional's single points. Doses are 10 Pa of the precursor for 2 s and 100 Pa of each co-reactant for 10 s. optB88-vdW is close kin to rev-vdW-DF2, and RPBE has no dispersion, which can give a molecule a false barrier to landing. The model has only the film's own surface and buries free carbon only where a quantity says so, so it can miss the decomposition that ends a real window. It assumes that by-products never return, so that an uphill cycle can run, that a dose of Si or B limits itself, and that just one layer of a compound film can react in a cycle, and mixes freely. It also assumes that H and a co-reactant's own species don't crowd the precursor's, though in DFT's layers they do. Many windows rest on that, so a note gives rev-vdW-DF2's value with shared crowding where it differs. Each cycle has its own list of steps, whose choice can change a carbon-bearing precursor's growth hundreds of times, and decide whether there is any. A full layer can jam, since a step's products need their whole size in it, which can give a false lack of growth. Growth can be very sensitive to those sizes: making one residue 7% smaller cut one cycle's a hundredfold, and giving fragments that differ only in H their own sizes, in place of one, moved some onsets by over 200 K, in several functionals alike. Growth counts as the film's where it's near its composition, the precursor doesn't go on depositing with its residues, and no one foreign solid stays favoured, with over one atom a nm² of its foreign elements on the face, through all the doses (in unlimited growth, the precursor's) of the last cycle, or of most of the last ones where they swing. One usually is after some dose, so a real film may be impure. Growth doesn't count as self-limited where a longer dose of the precursor, or of a co-reactant with Al or Zn, was found to raise the deposit steeply, to several layers. All four functionals put every checked deposition from a halide, a carbonyl or RuO4 too far uphill, by about half of its enthalpy's mean size, so a lack of growth, or etching, may be false even where they agree. This model missed our pass mark against published processes (70% of each outcome right, and temperatures within 50 K, better than guessing their median and 75% in order). So did an earlier version, whose cases guided its changes. It ran at its own doses, on flat faces, and is fitted to no case, but wasn't built blind to any. Growth counted, self-limited or not, at any temperature that the paper tried, unless one foreign solid stayed favoured. The figures are rev-vdW-DF2's. Its new cases are too few for a pass. Of 6 processes that grew the metal, it grew it in 3, but all of those are just old cases with one more dose. In 6 that grew an oxide or a nitride, it grew no metal, but nothing else either. For 7 precursors, its temperatures of decomposition were a mean 219 K from the published ones (42% of the absolute temperature; +162 K with its sign), or 120 K (23%; +40 K) if their carbon can become graphite, against 85 K for guessing their median. Many of the published ones are only upper bounds, and one is disputed. On the old cases, which are no test of the changes, it grew the metal in 19 of the 24 that did (RPBE in 4, and rev-vdW-DF2 in 2 if every adsorbate crowds every other), and wrongly in 3 of the 11 that didn't. It was off by 78 K (16%; +58 K) in 18 lowest reported temperatures of growth, against 47 K for guessing, and by 267 K (50%; +255 K) in 8 of decomposition, or 126 K (24%; +37 K) with graphite, against 86 K. Temperatures outside 50 to 650 °C count as those ends, and without graphite 9 of the 15 precursors didn't decompose below 650 °C. Most of the processes that grew the metal burn the ligands of Ru, Rh or Ir, and none confirms the model's growth from a chloride, or of a silicide or an aluminide. The model also missed our pass mark on published processes for Co, Cu, Ni, Pt, W and four nitrides, with no silicide or aluminide among them. They were listed beforehand, but the model was then changed after runs on closely related cycles, and a few weren't calculated. In rev-vdW-DF2 it grew the metal in 13 of 15 that did (7 if every adsorbate crowds every other, and 4 in RPBE), though two of those were only a Cu precursor's own decomposition. The count stayed at 13 until more of nitrogen's steps were added, which made it 14, but that came after these results had been seen, so the gain is no test. It grew the metal in just 2 of 12 more that had been set aside as poorer tests. It grew a conducting nitride in 2 of 10 that did, and only from 450 °C. Of 28 that gave an oxide, another nitride or nothing, it wrongly grew the conductor in 11 (4 with that crowding), and nothing in 14. With O₂ or O₃ as the only co-reactant, all 12 processes of Co, Cu, Ni and W really gave oxides, but it gave the metal in 7. It was off by a mean 122 K (23% of the absolute temperature; +89 K with its sign) in 11 lowest reported temperatures of growth, most of all on the nitrides, against 79 K for guessing their median. In 11 temperatures of decomposition, many only bounds and none on Cu or Ni, it was off by 264 K (51%; +264 K), or 135 K (26%; +84 K) with graphite, against 66 K. Those figures count as 650 °C the 2 that didn't grow below that, and the 7 that didn't decompose (1 with graphite)."], "members": [{"member": "Ir(100)", "note": "Perhaps lower in rev-vdW-DF2, r²SCAN+rVV10 and optB88-vdW. The precursor's carbon has no sink in the model's main runs, so any that stays shuts the face, and limits the growth by assumption. A lack of deposition by the precursor alone, or a window's upper end, is therefore no sign that it's stable. In the other limit, if its carbon can also become graphite with no barrier, which may be too easy, the precursor alone first goes on depositing at 300 °C in rev-vdW-DF2. Only bare C atoms and chains become graphite, so any other fragments can jam the face, and delay that by over 100 K.", "rev-vdW-DF2": 323.0, "r²SCAN+rVV10": 323.0, "optB88-vdW": 323.0, "RPBE": 773.0}, {"member": "Ir(111)", "note": "None up to 923 K in RPBE. Perhaps lower in rev-vdW-DF2, r²SCAN+rVV10 and optB88-vdW. The precursor's carbon has no sink in the model's main runs, so any that stays shuts the face, and limits the growth by assumption. A lack of deposition by the precursor alone, or a window's upper end, is therefore no sign that it's stable. In the other limit, if its carbon can also become graphite with no barrier, which may be too easy, the precursor alone first goes on depositing at 450 °C in rev-vdW-DF2. Only bare C atoms and chains become graphite, so any other fragments can jam the face, and delay that by over 100 K.", "rev-vdW-DF2": 323.0, "r²SCAN+rVV10": 323.0, "optB88-vdW": 323.0}, {"member": "Ir(211)", "note": "Perhaps lower in rev-vdW-DF2, r²SCAN+rVV10, optB88-vdW and RPBE. In the model all sites are alike, and each fragment and top has the best place that was found, so on this face every site can act as the step's edge, and the terraces have no paths of their own. As the precursor lands, a ligand already lets go of much of its hold on the metal, so its binding includes that, and its first barriers aren't those of the whole molecule. Whether a search finds such a form is partly chance, and can make similar precursors' binding differ by over 2 eV. The precursor's carbon has no sink in the model's main runs, so any that stays shuts the face, and limits the growth by assumption. A lack of deposition by the precursor alone, or a window's upper end, is therefore no sign that it's stable. In the other limit, if its carbon can also become graphite with no barrier, which may be too easy, the precursor alone first goes on depositing at 400 °C in rev-vdW-DF2. Only bare C atoms and chains become graphite, so any other fragments can jam the face, and delay that by over 100 K.", "rev-vdW-DF2": 323.0, "r²SCAN+rVV10": 323.0, "optB88-vdW": 323.0, "RPBE": 323.0}], "agreement": {"margin": 25.0, "all methods but RPBE": {"on_each_member's_sign": {"agree": 3, "disagree": 0}, "on_each_pair's_order": {"agree": 0, "disagree": 0, "too_close_to_tell": 3}}, "all methods": {"on_each_member's_sign": {"agree": 3, "disagree": 0}, "on_each_pair's_order": {"agree": 0, "disagree": 0, "too_close_to_tell": 3}}, "r²SCAN+rVV10 against rev-vdW-DF2": {"on_each_member's_sign": {"agree": 3, "disagree": 0}, "on_each_pair's_order": {"agree": 0, "disagree": 0, "too_close_to_tell": 3}, "mean_difference": 0.0, "mean_absolute_difference_as_percent_of_the_mean_size": 0.0, "mean_absolute_difference_in_changes_between_members_as_percent_of_their_mean_size": null}, "optB88-vdW against rev-vdW-DF2": {"on_each_member's_sign": {"agree": 3, "disagree": 0}, "on_each_pair's_order": {"agree": 0, "disagree": 0, "too_close_to_tell": 3}, "mean_difference": 0.0, "mean_absolute_difference_as_percent_of_the_mean_size": 0.0, "mean_absolute_difference_in_changes_between_members_as_percent_of_their_mean_size": null}, "RPBE against rev-vdW-DF2": {"on_each_member's_sign": {"agree": 2, "disagree": 0}, "on_each_pair's_order": {"agree": 0, "disagree": 0, "too_close_to_tell": 1}, "mean_difference": 225.0, "mean_absolute_difference_as_percent_of_the_mean_size": 69.7, "mean_absolute_difference_in_changes_between_members_as_percent_of_their_mean_size": null}}}, {"quantity": "the lowest temperature at which the precursor by itself goes on depositing if its carbon can also become graphite with no barrier, in K", "methods_and_checks": ["Our own mean-field simulations of thermal ALD on one face of the film, every 25 °C from 50 to 650 °C, with rate constants from plane-wave DFT: rev-vdW-DF2's structures and vibrations, and each functional's single points. Doses are 10 Pa of the precursor for 2 s and 100 Pa of each co-reactant for 10 s. optB88-vdW is close kin to rev-vdW-DF2, and RPBE has no dispersion, which can give a molecule a false barrier to landing. The model has only the film's own surface and buries free carbon only where a quantity says so, so it can miss the decomposition that ends a real window. It assumes that by-products never return, so that an uphill cycle can run, that a dose of Si or B limits itself, and that just one layer of a compound film can react in a cycle, and mixes freely. It also assumes that H and a co-reactant's own species don't crowd the precursor's, though in DFT's layers they do. Many windows rest on that, so a note gives rev-vdW-DF2's value with shared crowding where it differs. Each cycle has its own list of steps, whose choice can change a carbon-bearing precursor's growth hundreds of times, and decide whether there is any. A full layer can jam, since a step's products need their whole size in it, which can give a false lack of growth. Growth can be very sensitive to those sizes: making one residue 7% smaller cut one cycle's a hundredfold, and giving fragments that differ only in H their own sizes, in place of one, moved some onsets by over 200 K, in several functionals alike. Growth counts as the film's where it's near its composition, the precursor doesn't go on depositing with its residues, and no one foreign solid stays favoured, with over one atom a nm² of its foreign elements on the face, through all the doses (in unlimited growth, the precursor's) of the last cycle, or of most of the last ones where they swing. One usually is after some dose, so a real film may be impure. Growth doesn't count as self-limited where a longer dose of the precursor, or of a co-reactant with Al or Zn, was found to raise the deposit steeply, to several layers. All four functionals put every checked deposition from a halide, a carbonyl or RuO4 too far uphill, by about half of its enthalpy's mean size, so a lack of growth, or etching, may be false even where they agree. This model missed our pass mark against published processes (70% of each outcome right, and temperatures within 50 K, better than guessing their median and 75% in order). So did an earlier version, whose cases guided its changes. It ran at its own doses, on flat faces, and is fitted to no case, but wasn't built blind to any. Growth counted, self-limited or not, at any temperature that the paper tried, unless one foreign solid stayed favoured. The figures are rev-vdW-DF2's. Its new cases are too few for a pass. Of 6 processes that grew the metal, it grew it in 3, but all of those are just old cases with one more dose. In 6 that grew an oxide or a nitride, it grew no metal, but nothing else either. For 7 precursors, its temperatures of decomposition were a mean 219 K from the published ones (42% of the absolute temperature; +162 K with its sign), or 120 K (23%; +40 K) if their carbon can become graphite, against 85 K for guessing their median. Many of the published ones are only upper bounds, and one is disputed. On the old cases, which are no test of the changes, it grew the metal in 19 of the 24 that did (RPBE in 4, and rev-vdW-DF2 in 2 if every adsorbate crowds every other), and wrongly in 3 of the 11 that didn't. It was off by 78 K (16%; +58 K) in 18 lowest reported temperatures of growth, against 47 K for guessing, and by 267 K (50%; +255 K) in 8 of decomposition, or 126 K (24%; +37 K) with graphite, against 86 K. Temperatures outside 50 to 650 °C count as those ends, and without graphite 9 of the 15 precursors didn't decompose below 650 °C. Most of the processes that grew the metal burn the ligands of Ru, Rh or Ir, and none confirms the model's growth from a chloride, or of a silicide or an aluminide. The model also missed our pass mark on published processes for Co, Cu, Ni, Pt, W and four nitrides, with no silicide or aluminide among them. They were listed beforehand, but the model was then changed after runs on closely related cycles, and a few weren't calculated. In rev-vdW-DF2 it grew the metal in 13 of 15 that did (7 if every adsorbate crowds every other, and 4 in RPBE), though two of those were only a Cu precursor's own decomposition. The count stayed at 13 until more of nitrogen's steps were added, which made it 14, but that came after these results had been seen, so the gain is no test. It grew the metal in just 2 of 12 more that had been set aside as poorer tests. It grew a conducting nitride in 2 of 10 that did, and only from 450 °C. Of 28 that gave an oxide, another nitride or nothing, it wrongly grew the conductor in 11 (4 with that crowding), and nothing in 14. With O₂ or O₃ as the only co-reactant, all 12 processes of Co, Cu, Ni and W really gave oxides, but it gave the metal in 7. It was off by a mean 122 K (23% of the absolute temperature; +89 K with its sign) in 11 lowest reported temperatures of growth, most of all on the nitrides, against 79 K for guessing their median. In 11 temperatures of decomposition, many only bounds and none on Cu or Ni, it was off by 264 K (51%; +264 K), or 135 K (26%; +84 K) with graphite, against 66 K. Those figures count as 650 °C the 2 that didn't grow below that, and the 7 that didn't decompose (1 with graphite)."], "members": [{"member": "Ir(100)", "note": "No temperature can be given in RPBE. The precursor's carbon has no sink in the model's main runs, so any that stays shuts the face, and limits the growth by assumption. A lack of deposition by the precursor alone, or a window's upper end, is therefore no sign that it's stable. In the other limit, if its carbon can also become graphite with no barrier, which may be too easy, the precursor alone first goes on depositing at 300 °C in rev-vdW-DF2. Only bare C atoms and chains become graphite, so any other fragments can jam the face, and delay that by over 100 K.", "rev-vdW-DF2": 573.0, "r²SCAN+rVV10": 573.0, "optB88-vdW": 598.0}, {"member": "Ir(111)", "note": "No temperature can be given in RPBE. With shared crowding, 698 K. The precursor's carbon has no sink in the model's main runs, so any that stays shuts the face, and limits the growth by assumption. A lack of deposition by the precursor alone, or a window's upper end, is therefore no sign that it's stable. In the other limit, if its carbon can also become graphite with no barrier, which may be too easy, the precursor alone first goes on depositing at 450 °C in rev-vdW-DF2. Only bare C atoms and chains become graphite, so any other fragments can jam the face, and delay that by over 100 K.", "rev-vdW-DF2": 723.0, "r²SCAN+rVV10": 773.0, "optB88-vdW": 748.0}, {"member": "Ir(211)", "note": "With shared crowding, 648 K. In the model all sites are alike, and each fragment and top has the best place that was found, so on this face every site can act as the step's edge, and the terraces have no paths of their own. As the precursor lands, a ligand already lets go of much of its hold on the metal, so its binding includes that, and its first barriers aren't those of the whole molecule. Whether a search finds such a form is partly chance, and can make similar precursors' binding differ by over 2 eV. The precursor's carbon has no sink in the model's main runs, so any that stays shuts the face, and limits the growth by assumption. A lack of deposition by the precursor alone, or a window's upper end, is therefore no sign that it's stable. In the other limit, if its carbon can also become graphite with no barrier, which may be too easy, the precursor alone first goes on depositing at 400 °C in rev-vdW-DF2. Only bare C atoms and chains become graphite, so any other fragments can jam the face, and delay that by over 100 K.", "rev-vdW-DF2": 673.0, "r²SCAN+rVV10": 673.0, "optB88-vdW": 673.0, "RPBE": 573.0}], "agreement": {"margin": 25.0, "all methods but RPBE": {"on_each_member's_sign": {"agree": 3, "disagree": 0}, "on_each_pair's_order": {"agree": 3, "disagree": 0}}, "all methods": {"on_each_member's_sign": {"agree": 3, "disagree": 0}, "on_each_pair's_order": {"agree": 3, "disagree": 0}}, "r²SCAN+rVV10 against rev-vdW-DF2": {"on_each_member's_sign": {"agree": 3, "disagree": 0}, "on_each_pair's_order": {"agree": 3, "disagree": 0}, "mean_difference": 16.7, "mean_absolute_difference_as_percent_of_the_mean_size": 2.5, "mean_absolute_difference_in_changes_between_members_as_percent_of_their_mean_size": 33.3}, "optB88-vdW against rev-vdW-DF2": {"on_each_member's_sign": {"agree": 3, "disagree": 0}, "on_each_pair's_order": {"agree": 3, "disagree": 0}, "mean_difference": 16.7, "mean_absolute_difference_as_percent_of_the_mean_size": 2.5, "mean_absolute_difference_in_changes_between_members_as_percent_of_their_mean_size": 16.7}}}, {"quantity": "the width of the film's window of self-limited growth up to 400 °C, in K (25 for each temperature in it)", "methods_and_checks": ["Our own mean-field simulations of thermal ALD on one face of the film, every 25 °C from 50 to 650 °C, with rate constants from plane-wave DFT: rev-vdW-DF2's structures and vibrations, and each functional's single points. Doses are 10 Pa of the precursor for 2 s and 100 Pa of each co-reactant for 10 s. optB88-vdW is close kin to rev-vdW-DF2, and RPBE has no dispersion, which can give a molecule a false barrier to landing. The model has only the film's own surface and buries free carbon only where a quantity says so, so it can miss the decomposition that ends a real window. It assumes that by-products never return, so that an uphill cycle can run, that a dose of Si or B limits itself, and that just one layer of a compound film can react in a cycle, and mixes freely. It also assumes that H and a co-reactant's own species don't crowd the precursor's, though in DFT's layers they do. Many windows rest on that, so a note gives rev-vdW-DF2's value with shared crowding where it differs. Each cycle has its own list of steps, whose choice can change a carbon-bearing precursor's growth hundreds of times, and decide whether there is any. A full layer can jam, since a step's products need their whole size in it, which can give a false lack of growth. Growth can be very sensitive to those sizes: making one residue 7% smaller cut one cycle's a hundredfold, and giving fragments that differ only in H their own sizes, in place of one, moved some onsets by over 200 K, in several functionals alike. Growth counts as the film's where it's near its composition, the precursor doesn't go on depositing with its residues, and no one foreign solid stays favoured, with over one atom a nm² of its foreign elements on the face, through all the doses (in unlimited growth, the precursor's) of the last cycle, or of most of the last ones where they swing. One usually is after some dose, so a real film may be impure. Growth doesn't count as self-limited where a longer dose of the precursor, or of a co-reactant with Al or Zn, was found to raise the deposit steeply, to several layers. All four functionals put every checked deposition from a halide, a carbonyl or RuO4 too far uphill, by about half of its enthalpy's mean size, so a lack of growth, or etching, may be false even where they agree. This model missed our pass mark against published processes (70% of each outcome right, and temperatures within 50 K, better than guessing their median and 75% in order). So did an earlier version, whose cases guided its changes. It ran at its own doses, on flat faces, and is fitted to no case, but wasn't built blind to any. Growth counted, self-limited or not, at any temperature that the paper tried, unless one foreign solid stayed favoured. The figures are rev-vdW-DF2's. Its new cases are too few for a pass. Of 6 processes that grew the metal, it grew it in 3, but all of those are just old cases with one more dose. In 6 that grew an oxide or a nitride, it grew no metal, but nothing else either. For 7 precursors, its temperatures of decomposition were a mean 219 K from the published ones (42% of the absolute temperature; +162 K with its sign), or 120 K (23%; +40 K) if their carbon can become graphite, against 85 K for guessing their median. Many of the published ones are only upper bounds, and one is disputed. On the old cases, which are no test of the changes, it grew the metal in 19 of the 24 that did (RPBE in 4, and rev-vdW-DF2 in 2 if every adsorbate crowds every other), and wrongly in 3 of the 11 that didn't. It was off by 78 K (16%; +58 K) in 18 lowest reported temperatures of growth, against 47 K for guessing, and by 267 K (50%; +255 K) in 8 of decomposition, or 126 K (24%; +37 K) with graphite, against 86 K. Temperatures outside 50 to 650 °C count as those ends, and without graphite 9 of the 15 precursors didn't decompose below 650 °C. Most of the processes that grew the metal burn the ligands of Ru, Rh or Ir, and none confirms the model's growth from a chloride, or of a silicide or an aluminide. The model also missed our pass mark on published processes for Co, Cu, Ni, Pt, W and four nitrides, with no silicide or aluminide among them. They were listed beforehand, but the model was then changed after runs on closely related cycles, and a few weren't calculated. In rev-vdW-DF2 it grew the metal in 13 of 15 that did (7 if every adsorbate crowds every other, and 4 in RPBE), though two of those were only a Cu precursor's own decomposition. The count stayed at 13 until more of nitrogen's steps were added, which made it 14, but that came after these results had been seen, so the gain is no test. It grew the metal in just 2 of 12 more that had been set aside as poorer tests. It grew a conducting nitride in 2 of 10 that did, and only from 450 °C. Of 28 that gave an oxide, another nitride or nothing, it wrongly grew the conductor in 11 (4 with that crowding), and nothing in 14. With O₂ or O₃ as the only co-reactant, all 12 processes of Co, Cu, Ni and W really gave oxides, but it gave the metal in 7. It was off by a mean 122 K (23% of the absolute temperature; +89 K with its sign) in 11 lowest reported temperatures of growth, most of all on the nitrides, against 79 K for guessing their median. In 11 temperatures of decomposition, many only bounds and none on Cu or Ni, it was off by 264 K (51%; +264 K), or 135 K (26%; +84 K) with graphite, against 66 K. Those figures count as 650 °C the 2 that didn't grow below that, and the 7 that didn't decompose (1 with graphite)."], "members": [{"member": "Ir(100)", "note": "With shared crowding, 50 K. The precursor's own deposition leaves 0 K of rev-vdW-DF2's window if its carbon can also become graphite with no barrier. At 350 °C rev-vdW-DF2 favours solid C after Ir(cod)Cp, by 1.03 eV an atom. The model keeps such atoms on top, for another dose to remove, so a real film may be less pure, or that solid. The precursor's carbon has no sink in the model's main runs, so any that stays shuts the face, and limits the growth by assumption. A lack of deposition by the precursor alone, or a window's upper end, is therefore no sign that it's stable. In the other limit, if its carbon can also become graphite with no barrier, which may be too easy, the precursor alone first goes on depositing at 300 °C in rev-vdW-DF2. Only bare C atoms and chains become graphite, so any other fragments can jam the face, and delay that by over 100 K.", "rev-vdW-DF2": 125.0, "r²SCAN+rVV10": 150.0, "optB88-vdW": 150.0, "RPBE": 0.0}, {"member": "Ir(111)", "note": "The precursor's carbon has no sink in the model's main runs, so any that stays shuts the face, and limits the growth by assumption. A lack of deposition by the precursor alone, or a window's upper end, is therefore no sign that it's stable. In the other limit, if its carbon can also become graphite with no barrier, which may be too easy, the precursor alone first goes on depositing at 450 °C in rev-vdW-DF2. Only bare C atoms and chains become graphite, so any other fragments can jam the face, and delay that by over 100 K.", "rev-vdW-DF2": 0.0, "r²SCAN+rVV10": 100.0, "optB88-vdW": 0.0, "RPBE": 0.0}, {"member": "Ir(211)", "note": "With shared crowding, 0 K. The precursor's own deposition leaves 100 K of rev-vdW-DF2's window if its carbon can also become graphite with no barrier. At 350 °C rev-vdW-DF2 favours solid C after Ir(cod)Cp, by 1.31 eV an atom. The model keeps such atoms on top, for another dose to remove, so a real film may be less pure, or that solid. In the model all sites are alike, and each fragment and top has the best place that was found, so on this face every site can act as the step's edge, and the terraces have no paths of their own. As the precursor lands, a ligand already lets go of much of its hold on the metal, so its binding includes that, and its first barriers aren't those of the whole molecule. Whether a search finds such a form is partly chance, and can make similar precursors' binding differ by over 2 eV. The precursor's carbon has no sink in the model's main runs, so any that stays shuts the face, and limits the growth by assumption. A lack of deposition by the precursor alone, or a window's upper end, is therefore no sign that it's stable. In the other limit, if its carbon can also become graphite with no barrier, which may be too easy, the precursor alone first goes on depositing at 400 °C in rev-vdW-DF2. Only bare C atoms and chains become graphite, so any other fragments can jam the face, and delay that by over 100 K. At 300 to 325 °C in rev-vdW-DF2; 275 and 350 °C in r²SCAN+rVV10; 375 to 400 °C in optB88-vdW; 225 °C in RPBE the cycles don't settle, but swing, and their mean is given. Such swings need the model's uniform layer, and may not be real.", "rev-vdW-DF2": 125.0, "r²SCAN+rVV10": 75.0, "optB88-vdW": 0.0, "RPBE": 175.0}], "agreement": {"margin": 25.0, "all methods but RPBE": {"on_each_member's_sign": {"agree": 1, "disagree": 0, "too_close_to_tell": 2}, "on_each_pair's_order": {"agree": 1, "disagree": 0, "too_close_to_tell": 2}}, "all methods": {"on_each_member's_sign": {"agree": 0, "disagree": 0, "too_close_to_tell": 3}, "on_each_pair's_order": {"agree": 0, "disagree": 1, "too_close_to_tell": 2}}, "r²SCAN+rVV10 against rev-vdW-DF2": {"on_each_member's_sign": {"agree": 2, "disagree": 0, "too_close_to_tell": 1}, "on_each_pair's_order": {"agree": 1, "disagree": 0, "too_close_to_tell": 2}, "mean_difference": 25.0, "mean_absolute_difference_as_percent_of_the_mean_size": 70.0, "mean_absolute_difference_in_changes_between_members_as_percent_of_their_mean_size": 120.0}, "optB88-vdW against rev-vdW-DF2": {"on_each_member's_sign": {"agree": 1, "disagree": 0, "too_close_to_tell": 2}, "on_each_pair's_order": {"agree": 1, "disagree": 0, "too_close_to_tell": 2}, "mean_difference": -33.3, "mean_absolute_difference_as_percent_of_the_mean_size": 60.0, "mean_absolute_difference_in_changes_between_members_as_percent_of_their_mean_size": 120.0}, "RPBE against rev-vdW-DF2": {"on_each_member's_sign": {"agree": 1, "disagree": 0, "too_close_to_tell": 2}, "on_each_pair's_order": {"agree": 1, "disagree": 0, "too_close_to_tell": 2}, "mean_difference": -25.0, "mean_absolute_difference_as_percent_of_the_mean_size": 70.0, "mean_absolute_difference_in_changes_between_members_as_percent_of_their_mean_size": 140.0}}}]}